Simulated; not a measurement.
{"formula": "MoO3", "space_group": "Cmcm", "property": "elastic stiffness", "method": {"name": "r²SCAN, from the stresses under strains of about 1% with the atoms relaxed, at 0 K", "program": "dft", "known_error": "In our tests of r²SCAN on semiconductors and insulators without moments, the bulk modulus was typically 6% from the measured one (167 crystals), and the shear modulus 4%, mostly too high (57)."}, "notes": ["The constants are the independent ones, in Voigt's notation, with x along a and y in the plane of a and b.", "The first three moduli are a polycrystal's, as Hill's means of Reuss's and Voigt's bounds, and they give the sound speeds and the Debye temperature. The hydrostatic bulk modulus is a single crystal's, in the limit of zero pressure. The minimum conductivity is Cahill's estimate of what vibrations alone would carry in the same solid fully disordered, at high temperature, and isn't the crystal's.", "An elastically stable crystal can still have unstable vibrations.", "The remaining notes are on the crystal's structure and ground state.", "A crystal with this formula and space group has been made, but this one began from another, predicted structure, and needn't have the same arrangement of atoms.", "The gap in r²SCAN is typically 20 to 30% too narrow, by our tests."], "caution": "The crystal's structure or ground state is in some doubt; see the notes after the results.", "values": {"bulk_modulus_GPa": 103, "shear_modulus_GPa": 49.7, "young_modulus_GPa": 128, "poisson_ratio": 0.29, "elastically_stable": true, "elastic_constants_GPa": {"C11": 125, "C12": 61.5, "C13": 90.5, "C22": 127, "C23": 68.0, "C33": 317, "C44": 59.5, "C55": 58.4, "C66": 33.9}, "density_g_per_cm3": 4.18, "hydrostatic_bulk_modulus_GPa": 93.0, "bulk_modulus_bounds_GPa": [93.0, 112], "shear_modulus_bounds_GPa": [45.7, 53.7], "universal_anisotropy_index": 1.1, "bulk_over_shear_modulus": 2.07, "young_moduli_along_x_y_z_GPa": [83.4, 94.8, 246], "linear_compressibilities_along_x_y_z_per_TPa": [5.05, 5.09, 0.62], "longitudinal_sound_speed_km_per_s": 6.35, "transverse_sound_speed_km_per_s": 3.45, "mean_sound_speed_km_per_s": 3.85, "debye_temperature_K": 472, "minimum_lattice_thermal_conductivity_W_per_m_K": 1.3}, "measured": ["Measured on MoO3 (Pnma): Debye temperature 340 K (calorimetric, specific heat).", "Measured on MoO3 (Pnma): density 4.696 g/cm³ (299 K).", "Measured on MoO3 (orthorhombic, Pnma): density 4.69 g/cm³.", "Measured on MoO3 (rhombic, Pnma): density 4.7 g/cm³."], "structure": {"cell": {"a": 5.577, "b": 5.627, "c": 7.285}, "sites": [["Mo", "4c", 0, 0.0843, 0.25], ["O", "4a", 0, 0, 0], ["O", "8g", 0.2414, 0.2761, 0.25]], "relaxed_in": "r²SCAN", "starting_structure": "a guess, made by putting other elements into another crystal's structure, and relaxing or resizing it with learned potentials"}, "ground_state": {"method": "r²SCAN", "program": "dft", "energy_above_hull_meV_per_atom": 5, "magnetic_order": "none"}, "notes_on_the_results": {"notes": ["The remaining notes are on the crystal's structure and ground state.", "The crystal lies 5 meV per atom above another structure of this formula, one built by analogy with a form of WO₃, in space group P-1."]}, "run_times": {"this_property": ["r²SCAN relaxation in a fixed cell for the elastic constants, 6 runs (8 atoms, 192 k-points): from 6 s (4 steps) to 10 s (5 steps) on 16 vCPUs (AMD EPYC), summing to 48 s.", "r²SCAN relaxation in a fixed cell for the elastic constants (8 atoms, 192 k-points, 1 step): 8 s on 4 vCPUs (AMD EPYC).", "Together these used 13 vCPU-minutes."]}}